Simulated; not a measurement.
{"formula": "Ca8PdAu2", "space_group": "C2/m", "property": "plasma frequency and Fermi velocity", "method": {"name": "r²SCAN", "program": "The DFT code and BoltzTraP2 26.3.1", "known_error": "In our tests on 28 metals, its plasma frequencies missed the measured ones by 13% in the median and were mostly too high, most of all in the magnets Fe and FeSn, at 1.7 and 2.6 times the measured."}, "notes": ["BoltzTraP2 interpolated the bands from 3355 irreducible k-points. The sums over the Fermi surface are at 300 K, without spin–orbit coupling. The plasma frequency is Drude's, unscreened. All electrons are taken to have one mean free path λ, which isn't calculated. Correlations that make electrons heavier are left out."], "values": {"plasma_frequency_eV": 2.4, "rms_fermi_velocity_1e5_m_per_s": 3.49, "resistivity_times_mean_free_path_1e-16_ohm_m2": 31.8, "lowest_plasma_frequency_eV": 2.15, "highest_plasma_frequency_eV": 2.56, "resistivity_times_mean_free_path_along_best_axis_1e-16_ohm_m2": 29.2, "resistivity_times_mean_free_path_along_worst_axis_1e-16_ohm_m2": 38.2}, "structure": {"cell": {"a": 12.718, "b": 9.083, "c": 6.877, "beta": 107.69}, "sites": [["Ca", "4i", 0.1328, 0, 0.741], ["Ca", "4i", 0.4229, 0, 0.2229], ["Ca", "8j", 0.1492, 0.2045, 0.2495], ["Pd", "2a", 0, 0, 0], ["Au", "4i", 0.3192, 0, 0.5607]], "relaxed_in": "r²SCAN", "starting_structure": "a guess, made by putting other elements into a known structure and scaling its cell"}, "ground_state": {"method": "r²SCAN", "program": "dft", "energy_above_hull_meV_per_atom": 53, "magnetic_order": "none"}, "notes_on_the_results": {"notes": ["The plasma frequency is 2.56 eV at 4° from [10−1], 2.47 at 20° from the normal to the ab plane and 2.15 along b, with a root mean square of 2.40. On their own k-mesh, these sums have 0.62 states per eV and atom at the Fermi level.", "The resistivity times λ is 29.2 × 10⁻¹⁶ Ω m² along [10−1], 29.6 at 22° from the normal to the ab plane and 38.2 along b, with a harmonic mean of 31.8."]}, "run_times": {"this_property": ["r²SCAN single point with band energies, 11 runs (11 atoms, 126 k-points): from 12 s (bands at 60 k-points) to 59 s (bands at 1,208 k-points) on 16 vCPUs (AMD EPYC), summing to 7.2 min.", "BoltzTraP2, band interpolation and Boltzmann transport, 4 runs (11 atoms, 6 bands): from 2 s (60 irreducible k-points) to 7 s (1,208 irreducible k-points) on 4 vCPUs (Intel Xeon), summing to 14 s.", "BoltzTraP2, band interpolation and Boltzmann transport (11 atoms, 6 bands, 3,355 irreducible k-points): 25 s on 32 vCPUs (AMD EPYC).", "Together these used 2.2 vCPU-hours."]}}